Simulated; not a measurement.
{"series": "Sb clusters on bare InP(110)", "what_changes": "the number of atoms", "about": "These values are gathered from the members' own records, and the series may have further members that aren't given here. A pair of members is compared in the methods that have both. The methods disagree on it if two put it in opposite orders, each by more than any stated margin, and it's otherwise too close to tell if one is within that margin. Signs are counted likewise. A percentage is null where the mean size is within the margin. Agreement between methods doesn't show that they're right.", "quantities": [{"quantity": "heaped less flat, for the whole cluster (positive if flat is lower), in eV", "methods_and_checks": ["Slab DFT in our DFT code, on the lowest flat and heaped clusters that a search with learned potentials and DFT found. Each semilocal method relaxed those, and any hybrid's or VASP's values are single points. A positive binding is a gain. One that breaks or much stretches a bond of the slab counts as reacted, and is used only where no other was found, or where most clusters react. A cluster is heaped if an atom sits on top of others, or stands over 1.2 Å above one and clearly further from the slab, so an upright one counts. Any other is called flat, and can be tilted, puckered or even three-dimensional. Either may be a saddle. This method missed our own marks against measurements. In r²SCAN+rVV10, dimers' binding on metals had a median error of 47% (0.09 eV; always guessing the measured median gives 34%), too strong in 6 of 14, with the right sign in 10 of 11 changes over 0.1 eV. Lone atoms' binding, nearly all on metals, had a median error of 26% (0.53 eV; always guessing the measured median gives 15%), too strong in 21 of 26, with the right sign in 48 of 62 changes over 0.1 eV. Whether the flat cluster of six is the lower gave the observed wetting in 50 of 59 pairs, and wrongly said 'wets' in 9 and 'does not wet' in 0, while guessing that metals alone are wetted gets 50. No nitride, silica or passivated face was among these. The search can miss a form's lowest cluster, and the slab, its mesh or a sheet's cell can be too small. A search of twice the effort from another seed, on 25 random pairs whose surface mostly stays intact, ended over 0.1 eV lower for 8 of 129 structures and as much higher for 1 (by at most 1.2 eV, or 11% of that one's binding against free atoms). It found 6 forms that the first hadn't, and missed 3. With a denser mesh (and a metal one layer thicker) or a wider sheet, the binding per atom of 12 clusters of four against free atoms moved by at most 0.09 eV (2%). Heaped less flat moved by at most 0.11 eV (10% of its mean size), but for one case whose new search missed the lowest heap, by 2.0 eV."], "members": [{"member": "2 atoms", "r²SCAN+rVV10": 0.95, "PBEsol": 1.19, "rev-vdW-DF2": 1.04, "HSE06+D3(BJ)": 1.01}, {"member": "3 atoms", "r²SCAN+rVV10": 0.68, "PBEsol": 0.62, "rev-vdW-DF2": 0.54}, {"member": "4 atoms", "r²SCAN+rVV10": 0.43, "PBEsol": 0.36, "rev-vdW-DF2": 0.41, "HSE06+D3(BJ)": 0.45}, {"member": "5 atoms", "note": "Its flat form's atoms differ in height by 1.1 Å, so that form isn't a level layer.", "r²SCAN+rVV10": 0.05, "PBEsol": -0.05, "rev-vdW-DF2": -0.11}, {"member": "6 atoms", "r²SCAN+rVV10": -0.53, "PBEsol": -0.48, "rev-vdW-DF2": -0.45, "HSE06+D3(BJ)": -0.57}], "agreement": {"margin": 0.05, "all methods": {"on_each_member's_sign": {"agree": 4, "disagree": 0, "too_close_to_tell": 1}, "on_each_pair's_order": {"agree": 10, "disagree": 0}}, "PBEsol against r²SCAN+rVV10": {"on_each_member's_sign": {"agree": 4, "disagree": 0, "too_close_to_tell": 1}, "on_each_pair's_order": {"agree": 10, "disagree": 0}, "mean_difference": 0.012, "mean_absolute_difference_as_percent_of_the_mean_size": 19.7, "mean_absolute_difference_in_changes_between_members_as_percent_of_their_mean_size": 22.3}, "rev-vdW-DF2 against r²SCAN+rVV10": {"on_each_member's_sign": {"agree": 4, "disagree": 0, "too_close_to_tell": 1}, "on_each_pair's_order": {"agree": 10, "disagree": 0}, "mean_difference": -0.03, "mean_absolute_difference_as_percent_of_the_mean_size": 18.6, "mean_absolute_difference_in_changes_between_members_as_percent_of_their_mean_size": 20.1}, "HSE06+D3(BJ) against r²SCAN+rVV10": {"on_each_member's_sign": {"agree": 3, "disagree": 0}, "on_each_pair's_order": {"agree": 3, "disagree": 0}, "mean_difference": 0.0133, "mean_absolute_difference_as_percent_of_the_mean_size": 6.3, "mean_absolute_difference_in_changes_between_members_as_percent_of_their_mean_size": 6.8}}}, {"quantity": "binding of the last atom, against a lone adatom, in eV", "methods_and_checks": ["Slab DFT in our DFT code, on the lowest flat and heaped clusters that a search with learned potentials and DFT found. Each semilocal method relaxed those, and any hybrid's or VASP's values are single points. A positive binding is a gain. One that breaks or much stretches a bond of the slab counts as reacted, and is used only where no other was found, or where most clusters react. A cluster is heaped if an atom sits on top of others, or stands over 1.2 Å above one and clearly further from the slab, so an upright one counts. Any other is called flat, and can be tilted, puckered or even three-dimensional. Either may be a saddle. This method missed our own marks against measurements. In r²SCAN+rVV10, dimers' binding on metals had a median error of 47% (0.09 eV; always guessing the measured median gives 34%), too strong in 6 of 14, with the right sign in 10 of 11 changes over 0.1 eV. Lone atoms' binding, nearly all on metals, had a median error of 26% (0.53 eV; always guessing the measured median gives 15%), too strong in 21 of 26, with the right sign in 48 of 62 changes over 0.1 eV. Whether the flat cluster of six is the lower gave the observed wetting in 50 of 59 pairs, and wrongly said 'wets' in 9 and 'does not wet' in 0, while guessing that metals alone are wetted gets 50. No nitride, silica or passivated face was among these. The search can miss a form's lowest cluster, and the slab, its mesh or a sheet's cell can be too small. A search of twice the effort from another seed, on 25 random pairs whose surface mostly stays intact, ended over 0.1 eV lower for 8 of 129 structures and as much higher for 1 (by at most 1.2 eV, or 11% of that one's binding against free atoms). It found 6 forms that the first hadn't, and missed 3. With a denser mesh (and a metal one layer thicker) or a wider sheet, the binding per atom of 12 clusters of four against free atoms moved by at most 0.09 eV (2%). Heaped less flat moved by at most 0.11 eV (10% of its mean size), but for one case whose new search missed the lowest heap, by 2.0 eV."], "members": [{"member": "2 atoms", "r²SCAN+rVV10": 0.68, "PBEsol": 0.83, "rev-vdW-DF2": 0.67, "HSE06+D3(BJ)": 0.76}, {"member": "3 atoms", "r²SCAN+rVV10": 0.99, "PBEsol": 0.86, "rev-vdW-DF2": 0.83}, {"member": "4 atoms", "r²SCAN+rVV10": 1.54, "PBEsol": 1.61, "rev-vdW-DF2": 1.59}, {"member": "5 atoms", "note": "Its flat form's atoms differ in height by 1.1 Å, so that form isn't a level layer.", "r²SCAN+rVV10": 0.55, "PBEsol": 0.56, "rev-vdW-DF2": 0.47}, {"member": "6 atoms", "r²SCAN+rVV10": 1.44, "PBEsol": 1.41, "rev-vdW-DF2": 1.31}], "agreement": {"margin": 0.05, "all methods": {"on_each_member's_sign": {"agree": 5, "disagree": 0}, "on_each_pair's_order": {"agree": 9, "disagree": 0, "too_close_to_tell": 1}}, "PBEsol against r²SCAN+rVV10": {"on_each_member's_sign": {"agree": 5, "disagree": 0}, "on_each_pair's_order": {"agree": 9, "disagree": 0, "too_close_to_tell": 1}, "mean_difference": 0.014, "mean_absolute_difference_as_percent_of_the_mean_size": 7.5, "mean_absolute_difference_in_changes_between_members_as_percent_of_their_mean_size": 24.1}, "rev-vdW-DF2 against r²SCAN+rVV10": {"on_each_member's_sign": {"agree": 5, "disagree": 0}, "on_each_pair's_order": {"agree": 10, "disagree": 0}, "mean_difference": -0.066, "mean_absolute_difference_as_percent_of_the_mean_size": 8.3, "mean_absolute_difference_in_changes_between_members_as_percent_of_their_mean_size": 19.7}}}]}